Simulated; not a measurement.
{"series": "Crystals of Cl and Ta", "what_changes": "the composition, and with it the structure", "about": "These values are gathered from the members' own records, and the series may have further members that aren't given here. A pair of members is compared in the methods that have both. The methods disagree on it if two put it in opposite orders, each by more than any stated margin, and it's otherwise too close to tell if one is within that margin. Signs are counted likewise. A percentage is null where the mean size is within the margin. Agreement between methods doesn't show that they're right.", "quantities": [{"quantity": "the static energy of formation from the elements, in eV an atom", "methods_and_checks": ["Plane-wave PAW DFT, with no Hubbard U or spin–orbit coupling. rev-vdW-DF2 made the structures, and the other functionals are single points on those. Each energy had a search for lower electronic states, and is extrapolated to no smearing. optB88-vdW is close kin to rev-vdW-DF2, so their agreement shows little, and RPBE has no dispersion, which leaves layered and molecular crystals strained or unbound. Cl is counted from the free molecule. This sort of solid hasn't been checked against measurements here."], "members": [{"member": "TaCl5 in C2/m (12)", "rev-vdW-DF2": -1.517, "r²SCAN+rVV10": -1.652, "optB88-vdW": -1.602, "RPBE": -1.292}, {"member": "TaCl4 in C2/m (12)", "rev-vdW-DF2": -1.485, "r²SCAN+rVV10": -1.626, "optB88-vdW": -1.568, "RPBE": -1.228}], "agreement": {"margin": 0.01, "all methods": {"on_each_member's_sign": {"agree": 2, "disagree": 0}, "on_each_pair's_order": {"agree": 1, "disagree": 0}}, "r²SCAN+rVV10 against rev-vdW-DF2": {"on_each_member's_sign": {"agree": 2, "disagree": 0}, "on_each_pair's_order": {"agree": 1, "disagree": 0}, "mean_difference": -0.138, "mean_absolute_difference_as_percent_of_the_mean_size": 9.2, "mean_absolute_difference_in_changes_between_members_as_percent_of_their_mean_size": 18.7}, "optB88-vdW against rev-vdW-DF2": {"on_each_member's_sign": {"agree": 2, "disagree": 0}, "on_each_pair's_order": {"agree": 1, "disagree": 0}, "mean_difference": -0.084, "mean_absolute_difference_as_percent_of_the_mean_size": 5.6, "mean_absolute_difference_in_changes_between_members_as_percent_of_their_mean_size": 6.3}, "RPBE against rev-vdW-DF2": {"on_each_member's_sign": {"agree": 2, "disagree": 0}, "on_each_pair's_order": {"agree": 1, "disagree": 0}, "mean_difference": 0.241, "mean_absolute_difference_as_percent_of_the_mean_size": 16.1, "mean_absolute_difference_in_changes_between_members_as_percent_of_their_mean_size": 100.0}}}]}